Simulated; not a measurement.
{"material": "R-3m RbErO₂(0001) on 6H SiC(0001)B", "family": "junctions of semiconductors and insulators", "design": {"substrate": "SiC 6H", "film": "RbErO2", "fit": 1}, "method": "One abrupt interface between two stoichiometric slabs in vacuum, at 0 K, with the film strained to the substrate. Indices are on the axes of each space group's standard setting. Each crystal was relaxed beforehand in r²SCAN+rVV10 in VASP. The learned potential PET-MAD ranked its faces and endings, and with D3 chose the arrangement, and but for magnetic metals and some other magnets set the film's thinning and inner displacements and each slab's far face, which DFT holds as they are. r²SCAN+rVV10 in our DFT code (PAW, 480 eV, dipole correction) relaxed up to 6 Å on each side of the interface, and the same atoms of each slab alone, for up to three pairs of endings. The values are those of the pair whose joined cell has the lowest energy in that DFT, once their unlike far faces are allowed for. The joined cells have the same atoms, and what one far face costs more than another is taken from single points of the same method, on slabs as wide as one repeat of the ending, which have those far faces, as the potential relaxed them, under the same top. Band edges are those of the unstrained bulk crystals in HSE06, plus any spin–orbit shift, lined up by the atoms' potentials in each slab's middle, and followed to the interface along any field there. The spin–orbit shifts of RbErO₂ are from r²SCAN in VASP.", "check_against_measurements": {"summary": "The valence offsets were compared with published measurements on 103 pairs, whatever face was measured, and the conduction offsets on 40, many of them derived from measured gaps. They were 0.91 and 0.93 eV off (root mean square). Half of the valence offsets were within 0.38 eV, but 19 missed by over 1 eV, and the worst by 3.9 eV. Sorted afterwards, those with a face that is said to be made neutral by a partly filled plane, or with a warning of a field, did no better than predicting no change, and those with a gap of over 6 eV were about 1.2 eV off. The work and the dipole are unchecked. About a fifth of the library was added after this comparison: most of its magnets, ordered alloys and semimetals, every crystal of over 24 atoms, and those with Pr, Nd or a noble gas.", "properties": {"valence offset": {"bar": "missed, with a mean error in a change of 0.92 eV, against a bar of 0.35 and 1.76 for predicting no change", "least_change_taken_as_resolved": "0.95 eV"}, "conduction offset": {"bar": "missed, with a mean error in a change of 0.70 eV, against a bar of 0.35 and 1.42 for predicting no change", "least_change_taken_as_resolved": "0.95 eV"}}}, "known_limit": "Where our DFT code holds a lanthanide's 4f shell in the core, it uses pslibrary's PAW files with an added f projector. That projector was set by agreement with VASP, so a repeat in VASP isn't wholly independent. Our DFT code often warns that a k-mesh, which is shifted off Γ, lacks the crystal's symmetry. For 107 bulk crystals with that warning, the HSE06 gaps were within 0.1 eV of VASP's. Its effect on the slabs is untested.", "warnings": ["The 4f electrons of Er are held in the core, as for a trivalent atom, by pslibrary's PAW files with an added f projector that was set by agreement with VASP.", "Nothing tests how far the two crystals would react in time, or whether this interface could be grown. Other faces, endings or oxygen contents can give very different values."], "caution": "Some of these results are doubtful; see the notes after them.", "substrate": {"formula": "SiC", "space_group": "P6_3mc (6H)", "lattice_lengths_A": [3.074, 3.074, 15.086], "face": "(0001)B", "cells_in_the_ending": 4, "outer_planes_before_relaxing": "Si, C₄ at 1.9 Å, Si₄ at 2.5 Å", "on_the_relaxed_bare_face": "each element's outermost atom lies at a depth of 0.0 Å for Si and 0.9 Å for C", "hse06_gap_eV": 2.91, "r2scan_rvv10_gap_without_spin_orbit_coupling_eV": 2.36, "spin_orbit_coupling_included": false, "bare_ionisation_energy_eV": 5.78, "bare_electron_affinity_eV": 2.86}, "film": {"formula": "RbErO2", "space_group": "R-3m", "lattice_lengths_A": [3.425, 3.425, 19.4], "face": "(0001)", "cells_in_the_ending": 2, "outer_planes_before_relaxing": "Rb, O₂ at 2.1 Å", "on_the_relaxed_bare_face": "each element's outermost atom lies at a depth of 0.0 Å for Rb, 1.8 Å for O and 2.9 Å for Er", "note": "The lattice lengths are the unstrained crystal's, and the bare levels the strained film's.", "hse06_gap_eV": 5.09, "r2scan_rvv10_gap_without_spin_orbit_coupling_eV": 4.09, "spin_orbit_coupling_included": true, "bare_ionisation_energy_eV": 2.3, "bare_electron_affinity_eV": -2.79}, "fit": "6 cells of RbErO₂(0001) on 8 of SiC(0001)B, with [1-100] along [11-20], in 65.5 Å² and 216 atoms; the film is strained by +3.6% and +3.6% in the plane and −2.2% along its normal", "values": {"valence_offset_eV": 0.44, "conduction_offset_eV": 2.61, "work_of_separation_J_per_m2": 0.58, "shortest_distance_across_A": 3.11, "interface_dipole_eV": -3.04, "alignment": "staggered (type II), with the lower conduction edge in SiC and the higher valence edge in RbErO₂"}, "standard_errors": {"valence_offset_eV": 0.07, "conduction_offset_eV": 0.07, "interface_dipole_eV": 0.07}, "definitions": {"valence_offset_eV": "The film's valence edge less the substrate's.", "conduction_offset_eV": "The film's conduction edge less the substrate's.", "work_of_separation_J_per_m2": "The energy to part the interface into two relaxed slabs, with the film still strained.", "shortest_distance_across_A": "The shortest distance between an atom of the substrate and one of the film.", "interface_dipole_eV": "How far joining raises the film's levels against the substrate's, from where a common vacuum level puts them.", "standard_errors": "Rough allowances for tied endings, a field in a slab, charge in r²SCAN's bands or a semimetal's gap on the k-mesh. They aren't statistical, and leave out the method's own error."}, "search": ["the learned potential PET-MAD, with D3's dispersion, relaxed 30 placings of 3 pairs of endings, and has a work of separation of 0.84 J/m² for this one", "SiC(0001)B is made neutral by a partly filled outer plane, and ends, before relaxing and in 4 cells of its face, in Si, C₄ at 1.9 Å, Si₄ at 2.5 Å", "RbErO₂(0001) is made neutral by a partly filled outer plane, and ends, before relaxing and in 2 cells of its face, in Rb, O₂ at 2.1 Å", "the potential has no spin, and was given Y in place of Er"], "other_endings": ["in the same DFT with SiC ending in another arrangement of the same planes, which ranks 0.33 J/m² behind: valence offset +0.12 eV, conduction offset +2.30 eV, dipole −3.43 eV and work of separation 0.29 J/m², with a bare ionisation energy of 5.86 eV for SiC and Rb–C nearest across (its joined cell's furthest atom, of Rb, moved 2.51 Å; less sure, for a field in a slab, next to no gap in the joined cell, states deep in a bare slab's gap, a rearranged joined cell and a rearranged bare slab)", "in the same DFT with SiC ending in C₃, Si₄ at 0.6 Å, C₄ at 2.5 Å, which ranks 0.71 J/m² behind: valence offset +0.03 eV, conduction offset +2.21 eV, dipole −5.04 eV and work of separation 0.77 J/m², with a bare ionisation energy of 7.37 eV for SiC and Rb–C nearest across (its joined cell's furthest atom, of Si, moved 0.33 Å; less sure, for a field in a slab, next to no gap in the joined cell, states deep in a bare slab's gap and a rearranged bare slab)"], "bonding": "shortest distance across 3.11 Å (Rb–C, the film's atom first); contacts within 1.17 times their covalent radii and 0.7 Å of both atoms' shortest: Rb–C 6.1 per nm² at 3.11–3.46 Å, Rb–Si 7.6 per nm² at 3.43–3.84 Å", "structure": {"cell_A": [[6.149, 0.0, 0.0], [0.0, 10.65, 0.0], [0.0, 0.0, 56.0]], "symbols": "Si Si Si C C C C Si Si Si Si C C C C Si Si Si Si C C C C Si Si Si Si C C C C Si Si Si Si C C C C Si Si Si Si C C C C Si Si Si Si C C C C Si Si Si Si C C C C Si Si Si Si C C C C Si Si Si Si C C C C Si Si Si Si C C C C Si Si Si Si C C C C Si Si Si Si C C C C Si Si Si Si C C C C Si Si Si Si C C C C Si Si Si Si C C C C Si Si Si Si C C C C Si Si Si Si C C C C Si Rb O O Er Er O O Rb Rb O O Er Er O O Rb Rb O O Er Er O O Rb Rb O O Er Er O O Rb Rb O O Er Er O O Rb Rb O O Er Er O O Rb Rb O O Er Er O O Rb Rb O O Er Er O O Rb Rb O O Er Er O O Rb", "substrate_atoms": 144, "positions_from_the_learned_potential_A": [[3.04, 3.52, 6.91], [1.54, 0.93, 6.92], [0.04, 3.52, 6.92], [1.54, 4.4, 7.2], [3.05, 1.78, 7.2], [4.61, 4.43, 7.16], [0.03, 1.79, 7.2], [1.54, 4.44, 9.08], [3.08, 1.77, 9.08], [4.61, 4.44, 9.17], [6.14, 1.77, 9.08], [6.14, 0.0, 9.72], [4.61, 2.66, 9.72], [3.08, 0.0, 9.72], [1.54, 2.66, 9.73], [0.0, 0.0, 11.62], [4.61, 2.66, 11.62], [3.07, -0.0, 11.62], [1.54, 2.66, 11.62], [1.54, 4.44, 12.25], [3.07, 1.77, 12.25], [4.61, 4.44, 12.25], [-0.0, 1.77, 12.25], [1.54, 4.44, 14.14], [3.07, 1.77, 14.14], [4.61, 4.44, 14.14], [-0.0, 1.77, 14.14], [4.61, 0.89, 14.76], [3.07, 3.55, 14.76], [1.54, 0.89, 14.76], [-0.0, 3.55, 14.76], [4.61, 0.89, 16.65], [3.07, 3.55, 16.65], [1.54, 0.89, 16.65], [-0.0, 3.55, 16.65], [0.0, 0.0, 17.27], [4.61, 2.66, 17.27], [3.07, -0.0, 17.27], [1.54, 2.66, 17.27], [0.0, 0.0, 19.16], [4.61, 2.66, 19.16], [3.07, -0.0, 19.16], [1.54, 2.66, 19.16], [4.61, 0.89, 19.79], [3.07, 3.55, 19.79], [1.54, 0.89, 19.79], [-0.0, 3.55, 19.79], [4.61, 0.89, 21.68], [3.07, 3.55, 21.68], [1.54, 0.89, 21.68], [-0.0, 3.55, 21.68], [1.54, 4.44, 22.31], [3.07, 1.77, 22.31], [4.61, 4.44, 22.31], [-0.0, 1.77, 22.31], [1.54, 4.44, 24.21], [3.08, 1.77, 24.18], [4.61, 4.44, 24.21], [6.15, 1.77, 24.21], [6.15, 10.65, 24.91], [4.61, 2.66, 24.76], [3.07, 10.65, 24.76], [1.54, 2.66, 24.76], [6.15, 0.0, 26.95], [4.55, 2.63, 26.66], [3.08, 0.07, 26.67], [1.6, 2.62, 26.66], [1.46, 4.39, 27.32], [3.08, 1.78, 27.23], [4.7, 4.39, 27.32], [0.0, 1.88, 27.32], [0.01, 3.54, 28.46], [6.11, 8.85, 6.91], [4.61, 6.25, 6.92], [3.11, 8.85, 6.92], [4.61, 9.73, 7.2], [6.13, 7.11, 7.2], [1.54, 9.76, 7.16], [3.1, 7.11, 7.2], [4.61, 9.77, 9.08], [0.01, 7.09, 9.08], [1.54, 9.76, 9.17], [3.07, 7.1, 9.08], [3.07, 5.33, 9.72], [1.54, 7.98, 9.72], [0.0, 5.33, 9.72], [4.61, 7.99, 9.73], [3.07, 5.32, 11.62], [1.54, 7.99, 11.62], [-0.0, 5.32, 11.62], [4.61, 7.99, 11.62], [4.61, 9.76, 12.25], [-0.0, 7.1, 12.25], [1.54, 9.76, 12.25], [3.07, 7.1, 12.25], [4.61, 9.76, 14.14], [-0.0, 7.1, 14.14], [1.54, 9.76, 14.14], [3.07, 7.1, 14.14], [1.54, 6.21, 14.76], [-0.0, 8.87, 14.76], [4.61, 6.21, 14.76], [3.07, 8.87, 14.76], [1.54, 6.21, 16.65], [-0.0, 8.87, 16.65], [4.61, 6.21, 16.65], [3.07, 8.87, 16.65], [3.07, 5.32, 17.27], [1.54, 7.99, 17.27], [-0.0, 5.32, 17.27], [4.61, 7.99, 17.27], [3.07, 5.32, 19.16], [1.54, 7.99, 19.16], [-0.0, 5.32, 19.16], [4.61, 7.99, 19.16], [1.54, 6.21, 19.79], [-0.0, 8.87, 19.79], [4.61, 6.21, 19.79], [3.07, 8.87, 19.79], [1.54, 6.21, 21.68], [-0.0, 8.87, 21.68], [4.61, 6.21, 21.68], [3.07, 8.87, 21.68], [4.61, 9.76, 22.31], [-0.0, 7.1, 22.31], [1.54, 9.76, 22.31], [3.07, 7.1, 22.31], [4.62, 9.77, 24.21], [6.15, 7.1, 24.18], [1.53, 9.77, 24.21], [3.07, 7.09, 24.21], [3.08, 5.32, 24.9], [1.54, 7.99, 24.76], [0.0, 5.32, 24.77], [4.61, 7.99, 24.76], [3.08, 5.32, 26.92], [1.47, 7.95, 26.66], [0.0, 5.4, 26.68], [4.67, 7.95, 26.66], [4.53, 9.71, 27.32], [6.15, 7.11, 27.24], [1.62, 9.71, 27.32], [3.07, 7.19, 27.3], [3.06, 8.85, 28.46], [3.53, 8.51, 49.09], [5.38, 8.5, 47.15], [2.44, 6.73, 47.27], [1.32, 8.5, 46.19], [4.43, 6.73, 46.05], [3.36, 8.5, 44.96], [0.35, 6.73, 45.01], [2.37, 6.73, 42.92], [5.44, 8.51, 42.92], [4.42, 6.73, 40.84], [1.34, 8.51, 40.84], [0.32, 6.73, 39.76], [3.39, 8.51, 39.76], [2.37, 6.73, 38.68], [5.44, 8.51, 38.68], [1.34, 8.51, 36.6], [4.42, 6.73, 36.6], [3.39, 8.52, 34.65], [0.3, 6.72, 34.63], [5.42, 8.51, 33.48], [2.37, 6.75, 33.43], [1.31, 8.51, 32.48], [4.42, 6.74, 32.38], [6.07, 8.59, 30.19], [3.53, 1.41, 49.09], [5.38, 1.4, 47.15], [2.44, 10.28, 47.27], [1.32, 1.4, 46.19], [4.43, 10.28, 46.05], [3.36, 1.4, 44.96], [0.35, 10.28, 45.01], [2.37, 10.28, 42.92], [5.44, 1.41, 42.92], [4.42, 10.28, 40.84], [1.34, 1.41, 40.84], [0.32, 10.28, 39.76], [3.39, 1.41, 39.76], [2.37, 10.28, 38.68], [5.44, 1.41, 38.68], [1.34, 1.41, 36.6], [4.42, 10.28, 36.6], [3.41, 1.41, 34.62], [0.31, 10.3, 34.63], [5.47, 1.41, 33.37], [2.37, 10.28, 33.41], [1.39, 1.4, 32.4], [4.43, 10.28, 32.38], [3.34, 1.34, 30.34], [3.53, 4.96, 49.09], [5.38, 4.95, 47.15], [2.44, 3.18, 47.27], [1.32, 4.95, 46.19], [4.43, 3.18, 46.05], [3.36, 4.95, 44.96], [0.35, 3.18, 45.01], [2.37, 3.18, 42.92], [5.44, 4.96, 42.92], [4.42, 3.18, 40.84], [1.34, 4.96, 40.84], [0.32, 3.18, 39.76], [3.39, 4.96, 39.76], [2.37, 3.18, 38.68], [5.44, 4.96, 38.68], [1.34, 4.96, 36.6], [4.42, 3.18, 36.6], [3.42, 4.96, 34.63], [0.31, 3.18, 34.6], [5.47, 4.96, 33.37], [2.37, 3.18, 33.45], [1.4, 4.98, 32.42], [4.37, 3.19, 32.35], [3.26, 5.08, 30.36]], "relaxed_positions_A": [[3.04, 3.52, 6.91], [1.54, 0.93, 6.92], [0.04, 3.52, 6.92], [1.54, 4.4, 7.2], [3.05, 1.78, 7.2], [4.61, 4.43, 7.16], [0.03, 1.79, 7.2], [1.54, 4.44, 9.08], [3.08, 1.77, 9.08], [4.61, 4.44, 9.17], [6.14, 1.77, 9.08], [6.14, 0.0, 9.72], [4.61, 2.66, 9.72], [3.08, 0.0, 9.72], [1.54, 2.66, 9.73], [0.0, 0.0, 11.62], [4.61, 2.66, 11.62], [3.07, 0.0, 11.62], [1.54, 2.66, 11.62], [1.54, 4.44, 12.25], [3.07, 1.77, 12.25], [4.61, 4.44, 12.25], [0.0, 1.77, 12.25], [1.54, 4.44, 14.14], [3.07, 1.77, 14.14], [4.61, 4.44, 14.14], [0.0, 1.77, 14.14], [4.61, 0.89, 14.76], [3.07, 3.55, 14.76], [1.54, 0.89, 14.76], [0.0, 3.55, 14.76], [4.61, 0.89, 16.65], [3.07, 3.55, 16.65], [1.54, 0.89, 16.65], [0.0, 3.55, 16.65], [0.0, 0.0, 17.27], [4.61, 2.66, 17.27], [3.07, 0.0, 17.27], [1.54, 2.66, 17.27], [0.0, 0.0, 19.16], [4.61, 2.66, 19.16], [3.07, 0.0, 19.16], [1.54, 2.66, 19.16], [4.61, 0.89, 19.79], [3.07, 3.55, 19.79], [1.54, 0.89, 19.79], [0.0, 3.55, 19.79], [4.61, 0.89, 21.68], [3.07, 3.55, 21.68], [1.54, 0.89, 21.68], [0.0, 3.55, 21.68], [1.54, 4.44, 22.31], [3.07, 1.77, 22.31], [4.61, 4.44, 22.31], [0.0, 1.77, 22.31], [1.54, 4.44, 24.2], [3.07, 1.77, 24.18], [4.6, 4.44, 24.2], [6.15, 1.76, 24.2], [6.15, 10.65, 24.93], [4.62, 2.66, 24.77], [3.07, 10.64, 24.78], [1.53, 2.66, 24.77], [6.14, -0.02, 26.96], [4.52, 2.6, 26.64], [3.07, 0.08, 26.66], [1.63, 2.6, 26.65], [1.45, 4.38, 27.35], [3.07, 1.77, 27.27], [4.69, 4.38, 27.35], [-0.0, 1.87, 27.35], [0.0, 3.54, 28.26], [6.11, 8.85, 6.91], [4.61, 6.25, 6.92], [3.11, 8.85, 6.92], [4.61, 9.73, 7.2], [6.13, 7.11, 7.2], [1.54, 9.76, 7.16], [3.1, 7.11, 7.2], [4.61, 9.77, 9.08], [0.01, 7.09, 9.08], [1.54, 9.76, 9.17], [3.07, 7.1, 9.08], [3.07, 5.33, 9.72], [1.54, 7.98, 9.72], [0.0, 5.33, 9.72], [4.61, 7.99, 9.73], [3.07, 5.32, 11.62], [1.54, 7.99, 11.62], [0.0, 5.32, 11.62], [4.61, 7.99, 11.62], [4.61, 9.76, 12.25], [0.0, 7.1, 12.25], [1.54, 9.76, 12.25], [3.07, 7.1, 12.25], [4.61, 9.76, 14.14], [0.0, 7.1, 14.14], [1.54, 9.76, 14.14], [3.07, 7.1, 14.14], [1.54, 6.21, 14.76], [0.0, 8.87, 14.76], [4.61, 6.21, 14.76], [3.07, 8.87, 14.76], [1.54, 6.21, 16.65], [0.0, 8.87, 16.65], [4.61, 6.21, 16.65], [3.07, 8.87, 16.65], [3.07, 5.32, 17.27], [1.54, 7.99, 17.27], [0.0, 5.32, 17.27], [4.61, 7.99, 17.27], [3.07, 5.32, 19.16], [1.54, 7.99, 19.16], [0.0, 5.32, 19.16], [4.61, 7.99, 19.16], [1.54, 6.21, 19.79], [0.0, 8.87, 19.79], [4.61, 6.21, 19.79], [3.07, 8.87, 19.79], [1.54, 6.21, 21.68], [0.0, 8.87, 21.68], [4.61, 6.21, 21.68], [3.07, 8.87, 21.68], [4.61, 9.76, 22.31], [0.0, 7.1, 22.31], [1.54, 9.76, 22.31], [3.07, 7.1, 22.31], [4.62, 9.77, 24.21], [6.15, 7.1, 24.18], [1.53, 9.77, 24.21], [3.07, 7.09, 24.21], [3.07, 5.32, 24.93], [1.54, 7.99, 24.78], [-0.0, 5.32, 24.78], [4.61, 7.99, 24.77], [3.07, 5.34, 26.92], [1.45, 7.94, 26.66], [-0.0, 5.44, 26.65], [4.68, 7.94, 26.65], [4.51, 9.7, 27.36], [6.14, 7.1, 27.29], [1.62, 9.7, 27.35], [3.07, 7.2, 27.34], [3.06, 8.86, 28.38], [3.59, 8.54, 49.0], [5.45, 8.54, 47.07], [2.51, 6.77, 47.18], [1.39, 8.54, 46.11], [4.5, 6.77, 45.97], [3.43, 8.54, 44.87], [0.42, 6.77, 44.92], [2.43, 6.77, 42.84], [5.51, 8.55, 42.84], [4.48, 6.77, 40.76], [1.41, 8.54, 40.76], [0.38, 6.77, 39.67], [3.46, 8.55, 39.67], [2.43, 6.77, 38.59], [5.51, 8.55, 38.59], [1.41, 8.55, 36.51], [4.48, 6.77, 36.51], [3.46, 8.55, 34.5], [0.38, 6.76, 34.47], [5.47, 8.55, 33.42], [2.43, 6.8, 33.36], [1.39, 8.54, 32.4], [4.49, 6.79, 32.31], [6.0, 8.46, 30.22], [3.59, 1.44, 49.0], [5.45, 1.44, 47.07], [2.51, 10.32, 47.18], [1.39, 1.44, 46.11], [4.5, 10.32, 45.97], [3.43, 1.44, 44.87], [0.42, 10.32, 44.92], [2.43, 10.32, 42.84], [5.51, 1.45, 42.84], [4.48, 10.32, 40.76], [1.41, 1.45, 40.76], [0.38, 10.32, 39.67], [3.46, 1.45, 39.67], [2.43, 10.32, 38.59], [5.51, 1.45, 38.59], [1.41, 1.45, 36.51], [4.48, 10.32, 36.51], [3.49, 1.46, 34.44], [0.37, 10.34, 34.46], [5.55, 1.45, 33.27], [2.43, 10.3, 33.33], [1.46, 1.43, 32.34], [4.49, 10.3, 32.31], [3.38, 1.33, 30.33], [3.59, 4.99, 49.0], [5.45, 4.99, 47.07], [2.51, 3.22, 47.18], [1.39, 4.99, 46.11], [4.5, 3.22, 45.97], [3.43, 4.99, 44.87], [0.42, 3.22, 44.92], [2.43, 3.22, 42.84], [5.51, 5.0, 42.84], [4.48, 3.22, 40.76], [1.41, 5.0, 40.76], [0.38, 3.22, 39.67], [3.46, 5.0, 39.67], [2.43, 3.22, 38.59], [5.51, 5.0, 38.59], [1.41, 5.0, 36.51], [4.48, 3.22, 36.51], [3.48, 4.99, 34.45], [0.37, 3.22, 34.4], [5.54, 5.0, 33.27], [2.43, 3.22, 33.34], [1.46, 5.02, 32.33], [4.44, 3.24, 32.23], [3.31, 5.25, 30.34]], "largest_force_eV_per_A": 0.094}, "notes_on_the_results": {"warnings": ["The slab of SiC carries a field, by which its levels are put 0.48 eV higher at the interface than in its middle. The values are less sure for that.", "Alone, the slab of SiC has states deep in its gap, as a face that isn't fully reconstructed does. Its bare levels, the dipole and the work may therefore be far from a real surface's, and so may the line-up where the crystals hardly bond.", "In the slab of RbErO₂, the elements' potentials have shifted from the bulk's by amounts that differ by 0.56 eV, and their mean places its edges.", "Alone, the slab of RbErO₂ has states deep in its gap, as a face that isn't fully reconstructed does. Its bare levels, the dipole and the work may therefore be far from a real surface's, and so may the line-up where the crystals hardly bond.", "The joined cell has next to no gap in r²SCAN, so the offsets depend on how the states there are filled.", "The joined cell has rearranged, moving an atom of Si in SiC by 2.0 Å and an atom of Rb in RbErO₂ by 2.5 Å, and another search could end elsewhere.", "Alone, the slab of SiC has rearranged, moving an atom of Si by 2.0 Å, much as in the joined cell. Its bare levels are that slab's, and the work is measured against it.", "Alone, the slab of RbErO₂ has rearranged, moving an atom of Rb by 2.3 Å, much as in the joined cell. Its bare levels are that slab's, and the work is measured against it.", "The comparison with measurements ranked the pairs of endings by their works of separation less the learned potential's costs of cutting their faces, and wasn't repeated with this ranking."]}, "run_times": ["structure search with the learned potential PET-MAD and D3 (216 atoms): 1,107 s on 16 vCPUs (AMD EPYC).", "r²SCAN+rVV10 potentials and edges of a bulk crystal in our DFT code, 2 runs (4 to 12 atoms): 5 to 10 s each on 16 vCPUs (AMD EPYC).", "HSE06 band edges of a bulk crystal in our DFT code (12 atoms): 13 s on 16 vCPUs (Intel Xeon).", "HSE06 band edges of a bulk crystal in our DFT code (4 atoms): 30 s on 16 vCPUs (Intel Xeon).", "r²SCAN+rVV10 relaxation of a slab in our DFT code, 6 runs (144 to 216 atoms): 144 to 1,549 s each on 16 vCPUs (AMD EPYC, Intel Xeon).", "r²SCAN+rVV10 single point of a slab in our DFT code, 7 runs (72 to 216 atoms): 29 to 408 s each on 16 vCPUs (AMD EPYC, Intel Xeon).", "r²SCAN+rVV10 relaxation of a slab in our DFT code (72 atoms): 733 s on 16 vCPUs (Intel Xeon).", "r²SCAN+rVV10 single points of two or three slabs that differ in their far faces, for the ranking, in our DFT code, 2 runs (72 to 120 atoms): 95 to 205 s each on 16 vCPUs (Intel Xeon).", "HSE06 band edges of SiC, at listed points and over the zone, in our DFT code (12 atoms): 10 s on 16 vCPUs (AMD EPYC).", "HSE06 band edges of RbErO₂, at listed points and over the zone, in our DFT code (4 atoms): 10 s on 16 vCPUs (AMD EPYC)."]}